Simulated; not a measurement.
{"material": "P-3m1 BaMg₂Bi₂(0001) on C2/c Ta₂O₅(100)", "family": "junctions of semiconductors and insulators", "design": {"substrate": "Ta2O5", "film": "BaMg2Bi2", "fit": 1}, "method": "One abrupt interface between two stoichiometric slabs in vacuum, at 0 K, with the film strained to the substrate. Indices are on the axes of each space group's standard setting. Each crystal was relaxed beforehand in r²SCAN+rVV10 in VASP. The learned potential PET-MAD ranked its faces and endings, and with D3 chose the arrangement, and but for magnetic metals and some other magnets set the film's thinning and inner displacements and each slab's far face, which DFT holds as they are. r²SCAN+rVV10 in our DFT code (PAW, 480 eV, dipole correction) relaxed up to 6 Å on each side of the interface, and the same atoms of each slab alone, for up to three pairs of endings. The values are those of the pair with the highest work of separation less the cost of its two cuts, which is the potential's less what the bare slabs gain in DFT. Band edges are those of the unstrained bulk crystals in HSE06, plus any spin–orbit shift, lined up by the atoms' potentials in each slab's middle, and followed to the interface along any field there. The spin–orbit shifts of BaMg₂Bi₂ are HSE06's own, on that build. They're how far the whole zone's edges move, against the mean potential, when the coupling is turned on. The spin–orbit shifts of Ta₂O₅ are from r²SCAN in VASP.", "check_against_measurements": {"summary": "The valence offsets were compared with published measurements on 103 pairs, whatever face was measured, and the conduction offsets on 40, many of them derived from measured gaps. They were 0.91 and 0.93 eV off (root mean square). Half of the valence offsets were within 0.38 eV, but 19 missed by over 1 eV, and the worst by 3.9 eV. Sorted afterwards, those with a face that is said to be made neutral by a partly filled plane, or with a warning of a field, did no better than predicting no change, and those with a gap of over 6 eV were about 1.2 eV off. The work and the dipole are unchecked. About a fifth of the library was added after this comparison: most of its magnets, ordered alloys and semimetals, every crystal of over 24 atoms, and those with Pr, Nd or a noble gas.", "properties": {"valence offset": {"bar": "missed, with a mean error in a change of 0.92 eV, against a bar of 0.35 and 1.76 for predicting no change", "least_change_taken_as_resolved": "0.95 eV"}, "conduction offset": {"bar": "missed, with a mean error in a change of 0.70 eV, against a bar of 0.35 and 1.42 for predicting no change", "least_change_taken_as_resolved": "0.95 eV"}}}, "known_limit": "Our DFT code often warns that a k-mesh, which is shifted off Γ, lacks the crystal's symmetry. For 107 bulk crystals with that warning, the HSE06 gaps were within 0.1 eV of VASP's. Its effect on the slabs is untested.", "warnings": ["This is the B form of Ta₂O₅, which is made under pressure, and not the form of usual films.", "Nothing tests how far the two crystals would react in time, or whether this interface could be grown. Other faces, endings or oxygen contents can give very different values."], "caution": "Some of these results are doubtful; see the notes after them.", "substrate": {"formula": "Ta2O5", "space_group": "C2/c", "lattice_lengths_A": [12.798, 4.838, 5.511], "face": "(100)", "cells_in_the_ending": 1, "outer_planes_before_relaxing": "O₂, Ta₂ at 0.8 Å, O₂ at 1.2 Å, O₂ at 2.5 Å", "on_the_relaxed_bare_face": "each element's outermost atom lies at a depth of 0.0 Å for O and 0.8 Å for Ta", "hse06_gap_eV": 4.66, "r2scan_rvv10_gap_without_spin_orbit_coupling_eV": 3.68, "spin_orbit_coupling_included": true, "bare_ionisation_energy_eV": 8.87, "bare_electron_affinity_eV": 4.2}, "film": {"formula": "BaMg2Bi2", "space_group": "P-3m1", "lattice_lengths_A": [4.86, 4.86, 8.248], "face": "(0001)", "cells_in_the_ending": 1, "outer_planes_before_relaxing": "Mg, Bi at 0.9 Å", "on_the_relaxed_bare_face": "each element's outermost atom lies at a depth of 0.0 Å for Mg, 0.6 Å for Bi and 2.9 Å for Ba", "note": "The lattice lengths are the unstrained crystal's, and the bare levels the strained film's.", "hse06_gap_eV": 0.49, "r2scan_rvv10_gap_without_spin_orbit_coupling_eV": 1.05, "spin_orbit_coupling_included": true, "bare_ionisation_energy_eV": 3.4, "bare_electron_affinity_eV": 2.91}, "fit": "4 cells of BaMg₂Bi₂(0001) on 3 of Ta₂O₅(100), with [11-20] along [010], in 80.0 Å² and 186 atoms; the film is strained by −0.5% and −1.8% in the plane and +0.9% along its normal", "values": {"valence_offset_eV": null, "conduction_offset_eV": null, "work_of_separation_J_per_m2": 0.76, "shortest_distance_across_A": 2.04, "interface_dipole_eV": null, "alignment": null}, "standard_errors": {"valence_offset_eV": null, "conduction_offset_eV": null, "interface_dipole_eV": null}, "definitions": {"valence_offset_eV": "The film's valence edge less the substrate's.", "conduction_offset_eV": "The film's conduction edge less the substrate's.", "work_of_separation_J_per_m2": "The energy to part the interface into two relaxed slabs, with the film still strained.", "shortest_distance_across_A": "The shortest distance between an atom of the substrate and one of the film.", "interface_dipole_eV": "How far joining raises the film's levels against the substrate's, from where a common vacuum level puts them.", "standard_errors": "Rough allowances for tied endings, a field in a slab, charge in r²SCAN's bands or a semimetal's gap on the k-mesh. They aren't statistical, and leave out the method's own error."}, "search": ["the learned potential PET-MAD, with D3's dispersion, relaxed 32 placings, and has a work of separation of 0.87 J/m² for this one", "Ta₂O₅ ends, before relaxing and in one cell of its face, in O₂, Ta₂ at 0.8 Å, O₂ at 1.2 Å, O₂ at 2.5 Å", "BaMg₂Bi₂ ends, before relaxing and in one cell of its face, in Mg, Bi at 0.9 Å"], "other_endings": [], "bonding": "shortest distance across 2.04 Å (Mg–O, the film's atom first); contacts within 1.17 times their covalent radii and 0.7 Å of both atoms' shortest: Mg–O 6.3 per nm² at 2.04–2.15 Å, Bi–Ta 2.5 per nm² at 3.33–3.51 Å", "structure": {"cell_A": [[4.838, 0.0, 0.0], [0.0, 16.533, 0.0], [0.0, 0.0, 56.0]], "symbols": "O O Ta Ta O O O O O O Ta Ta O O O O Ta Ta O O O O O O Ta Ta O O O O Ta Ta O O O O O O Ta Ta O O O O Ta Ta O O O O O O Ta Ta O O O O Ta Ta O O O O O O Ta Ta O O O O Ta Ta O O O O O O Ta Ta O O O O Ta Ta O O O O O O Ta Ta O O O O Ta Ta O O O O O O Ta Ta O O O O Ta Ta O O O O O O Ta Ta O O Mg Bi Ba Bi Mg Mg Bi Ba Bi Mg Mg Bi Ba Bi Mg Mg Bi Ba Bi Mg Mg Bi Ba Bi Mg Mg Bi Ba Bi Mg Mg Bi Ba Bi Mg Mg Bi Ba Bi Mg Mg Bi Ba Bi Mg Mg Bi Ba Bi Mg Mg Bi Ba Bi Mg Mg Bi Ba Bi Mg", "substrate_atoms": 126, "positions_from_the_learned_potential_A": [[0.14, 5.14, 6.84], [4.69, 2.39, 6.84], [1.07, 3.65, 7.65], [3.75, 0.89, 7.65], [2.27, 2.12, 7.66], [2.56, 4.88, 7.65], [4.34, 0.99, 9.44], [0.49, 3.74, 9.45], [2.7, 2.86, 10.78], [2.14, 0.11, 10.78], [3.64, 1.34, 11.18], [1.2, 4.09, 11.18], [4.49, 5.05, 11.99], [0.35, 2.29, 11.99], [2.77, 1.22, 13.1], [2.07, 3.98, 13.1], [3.61, 4.94, 13.91], [1.23, 2.19, 13.91], [4.56, 3.41, 14.3], [0.27, 0.66, 14.3], [1.96, 2.55, 15.64], [2.88, 5.3, 15.64], [0.27, 4.44, 16.99], [4.56, 1.68, 16.99], [1.23, 2.91, 17.37], [3.61, 0.15, 17.37], [2.07, 1.12, 18.19], [2.77, 3.88, 18.19], [0.35, 2.8, 19.34], [4.5, 0.05, 19.32], [1.18, 1.0, 20.15], [3.63, 3.73, 20.08], [2.13, 4.97, 20.53], [2.7, 2.22, 20.53], [4.31, 4.11, 21.88], [0.55, 1.38, 21.97], [2.43, 0.1, 23.53], [2.32, 2.98, 23.67], [3.72, 4.27, 23.63], [1.1, 1.43, 23.78], [4.77, 2.86, 24.53], [0.35, 5.43, 24.41], [0.14, 10.65, 6.84], [4.69, 7.9, 6.84], [1.07, 9.16, 7.65], [3.75, 6.4, 7.65], [2.27, 7.63, 7.66], [2.56, 10.39, 7.65], [4.34, 6.5, 9.44], [0.49, 9.25, 9.45], [2.7, 8.37, 10.78], [2.14, 5.62, 10.78], [3.64, 6.85, 11.18], [1.2, 9.61, 11.18], [4.49, 10.56, 11.99], [0.35, 7.8, 11.99], [2.77, 6.73, 13.1], [2.07, 9.49, 13.1], [3.61, 10.45, 13.91], [1.23, 7.7, 13.91], [4.56, 8.93, 14.3], [0.27, 6.17, 14.3], [1.96, 8.06, 15.64], [2.88, 10.81, 15.64], [0.27, 9.95, 16.99], [4.56, 7.19, 16.99], [1.23, 8.42, 17.37], [3.61, 5.66, 17.37], [2.07, 6.63, 18.19], [2.77, 9.39, 18.19], [0.35, 8.31, 19.32], [4.49, 5.56, 19.33], [1.21, 6.49, 20.07], [3.63, 9.25, 20.08], [2.15, 10.49, 20.53], [2.7, 7.73, 20.52], [4.36, 9.6, 21.88], [0.5, 6.89, 21.85], [2.7, 5.9, 23.53], [2.24, 8.6, 23.6], [3.76, 9.77, 23.62], [1.13, 7.01, 23.58], [4.61, 8.17, 24.52], [0.21, 11.04, 24.51], [0.14, 16.16, 6.84], [4.69, 13.41, 6.84], [1.07, 14.67, 7.65], [3.75, 11.91, 7.65], [2.27, 13.14, 7.66], [2.56, 15.9, 7.65], [4.34, 12.01, 9.44], [0.49, 14.76, 9.45], [2.7, 13.89, 10.78], [2.14, 11.13, 10.78], [3.64, 12.36, 11.18], [1.2, 15.12, 11.18], [4.49, 16.07, 11.99], [0.35, 13.31, 11.99], [2.77, 12.24, 13.1], [2.07, 15.0, 13.1], [3.61, 15.97, 13.91], [1.23, 13.21, 13.91], [4.56, 14.44, 14.3], [0.27, 11.68, 14.3], [1.96, 13.57, 15.64], [2.88, 16.33, 15.64], [0.27, 15.46, 16.99], [4.56, 12.7, 16.99], [1.23, 13.93, 17.37], [3.61, 11.17, 17.37], [2.07, 12.14, 18.19], [2.77, 14.9, 18.19], [0.34, 13.81, 19.3], [4.49, 11.05, 19.31], [1.22, 11.99, 20.03], [3.62, 14.77, 20.03], [2.15, 16.01, 20.53], [2.68, 13.25, 20.51], [4.45, 15.2, 21.74], [0.39, 12.32, 21.76], [2.61, 11.28, 23.52], [2.32, 13.96, 23.27], [3.74, 15.2, 23.44], [1.11, 12.51, 23.44], [4.76, 13.77, 24.24], [4.74, 16.51, 24.51], [3.71, 13.32, 49.16], [1.29, 11.95, 48.58], [1.3, 14.71, 46.26], [3.71, 13.34, 44.03], [1.3, 11.97, 43.09], [3.71, 13.33, 41.08], [1.29, 11.96, 40.13], [1.29, 14.72, 37.92], [3.71, 13.34, 35.71], [1.3, 11.97, 34.76], [3.71, 13.33, 32.76], [1.29, 11.96, 31.81], [1.19, 14.78, 29.4], [3.43, 13.35, 27.28], [0.74, 11.58, 26.46], [1.29, 9.18, 49.16], [3.71, 7.82, 48.58], [3.71, 10.58, 46.26], [1.3, 9.21, 44.03], [3.72, 7.84, 43.09], [1.29, 9.2, 41.08], [3.71, 7.83, 40.13], [3.71, 10.58, 37.92], [1.3, 9.21, 35.71], [3.72, 7.84, 34.76], [1.29, 9.2, 32.76], [3.71, 7.83, 31.81], [3.76, 10.6, 29.57], [1.51, 9.09, 27.53], [4.0, 7.78, 26.44], [3.71, 5.05, 49.16], [1.29, 3.68, 48.58], [1.3, 6.44, 46.26], [3.71, 5.07, 44.03], [1.3, 3.7, 43.09], [3.71, 5.07, 41.08], [1.29, 3.7, 40.13], [1.29, 6.45, 37.92], [3.71, 5.07, 35.71], [1.3, 3.7, 34.76], [3.71, 5.07, 32.76], [1.29, 3.7, 31.81], [1.15, 6.36, 29.51], [3.39, 5.03, 27.24], [0.95, 4.01, 25.93], [1.29, 0.92, 49.16], [3.71, 16.08, 48.58], [3.71, 2.31, 46.26], [1.3, 0.94, 44.03], [3.72, 16.1, 43.09], [1.29, 0.93, 41.08], [3.71, 16.1, 40.13], [3.71, 2.32, 37.92], [1.3, 0.94, 35.71], [3.72, 16.1, 34.76], [1.29, 0.93, 32.76], [3.71, 16.1, 31.81], [3.87, 2.35, 29.47], [1.63, 1.22, 27.16], [4.09, 16.34, 26.45]], "relaxed_positions_A": [[0.14, 5.14, 6.84], [4.69, 2.39, 6.84], [1.07, 3.65, 7.65], [3.75, 0.89, 7.65], [2.27, 2.12, 7.66], [2.56, 4.88, 7.65], [4.34, 0.99, 9.44], [0.49, 3.74, 9.45], [2.7, 2.86, 10.78], [2.14, 0.11, 10.78], [3.64, 1.34, 11.18], [1.2, 4.09, 11.18], [4.49, 5.05, 11.99], [0.35, 2.29, 11.99], [2.77, 1.22, 13.1], [2.07, 3.98, 13.1], [3.61, 4.94, 13.91], [1.23, 2.19, 13.91], [4.56, 3.41, 14.3], [0.27, 0.66, 14.3], [1.96, 2.55, 15.64], [2.88, 5.3, 15.64], [0.27, 4.44, 16.99], [4.56, 1.68, 16.99], [1.23, 2.91, 17.37], [3.61, 0.15, 17.37], [2.07, 1.12, 18.19], [2.77, 3.88, 18.19], [0.35, 2.81, 19.33], [4.5, 0.07, 19.31], [1.17, 1.03, 20.2], [3.65, 3.77, 20.13], [2.13, 5.0, 20.5], [2.7, 2.24, 20.52], [4.29, 4.1, 21.9], [0.55, 1.37, 21.98], [2.42, 0.07, 23.53], [2.3, 2.99, 23.75], [3.71, 4.27, 23.71], [1.12, 1.4, 23.85], [4.75, 2.83, 24.53], [0.4, 5.39, 24.39], [0.14, 10.65, 6.84], [4.69, 7.9, 6.84], [1.07, 9.16, 7.65], [3.75, 6.4, 7.65], [2.27, 7.63, 7.66], [2.56, 10.39, 7.65], [4.34, 6.5, 9.44], [0.49, 9.25, 9.45], [2.7, 8.37, 10.78], [2.14, 5.62, 10.78], [3.64, 6.85, 11.18], [1.2, 9.61, 11.18], [4.49, 10.56, 11.99], [0.35, 7.8, 11.99], [2.77, 6.73, 13.1], [2.07, 9.49, 13.1], [3.61, 10.45, 13.91], [1.23, 7.7, 13.91], [4.56, 8.93, 14.3], [0.27, 6.17, 14.3], [1.96, 8.06, 15.64], [2.88, 10.81, 15.64], [0.27, 9.95, 16.99], [4.56, 7.19, 16.99], [1.23, 8.42, 17.37], [3.61, 5.66, 17.37], [2.07, 6.63, 18.19], [2.77, 9.39, 18.19], [0.35, 8.33, 19.3], [4.48, 5.57, 19.31], [1.2, 6.52, 20.08], [3.65, 9.28, 20.1], [2.17, 10.52, 20.51], [2.69, 7.76, 20.51], [4.39, 9.58, 21.87], [0.49, 6.87, 21.84], [2.72, 5.91, 23.5], [2.24, 8.58, 23.54], [3.77, 9.74, 23.62], [1.14, 7.0, 23.58], [4.61, 8.13, 24.49], [0.21, 11.01, 24.49], [0.14, 16.16, 6.84], [4.69, 13.41, 6.84], [1.07, 14.67, 7.65], [3.75, 11.91, 7.65], [2.27, 13.14, 7.66], [2.56, 15.9, 7.65], [4.34, 12.01, 9.44], [0.49, 14.76, 9.45], [2.7, 13.89, 10.78], [2.14, 11.13, 10.78], [3.64, 12.36, 11.18], [1.2, 15.12, 11.18], [4.49, 16.07, 11.99], [0.35, 13.31, 11.99], [2.77, 12.24, 13.1], [2.07, 15.0, 13.1], [3.61, 15.97, 13.91], [1.23, 13.21, 13.91], [4.56, 14.44, 14.3], [0.27, 11.68, 14.3], [1.96, 13.57, 15.64], [2.88, 16.33, 15.64], [0.27, 15.46, 16.99], [4.56, 12.7, 16.99], [1.23, 13.93, 17.37], [3.61, 11.17, 17.37], [2.07, 12.14, 18.19], [2.77, 14.9, 18.19], [0.35, 13.83, 19.29], [4.5, 11.07, 19.29], [1.21, 12.03, 20.06], [3.63, 14.81, 20.06], [2.15, 16.04, 20.52], [2.69, 13.28, 20.49], [4.46, 15.2, 21.76], [0.42, 12.31, 21.79], [2.64, 11.24, 23.45], [2.38, 13.91, 23.2], [3.75, 15.16, 23.48], [1.17, 12.48, 23.49], [4.84, 13.79, 24.25], [4.73, 16.53, 24.52], [3.67, 13.34, 49.04], [1.26, 11.97, 48.45], [1.26, 14.73, 46.13], [3.68, 13.36, 43.91], [1.26, 11.99, 42.96], [3.68, 13.36, 40.96], [1.26, 11.99, 40.01], [1.26, 14.74, 37.8], [3.68, 13.36, 35.59], [1.26, 11.99, 34.64], [3.68, 13.36, 32.63], [1.26, 11.99, 31.69], [1.15, 14.77, 29.4], [3.14, 13.35, 26.96], [0.61, 11.65, 26.42], [1.25, 9.21, 49.04], [3.68, 7.84, 48.45], [3.68, 10.6, 46.13], [1.26, 9.23, 43.91], [3.68, 7.86, 42.96], [1.26, 9.22, 40.96], [3.68, 7.85, 40.01], [3.68, 10.61, 37.8], [1.26, 9.23, 35.59], [3.68, 7.86, 34.64], [1.26, 9.22, 32.63], [3.68, 7.85, 31.69], [3.72, 10.63, 29.51], [1.53, 9.12, 27.37], [3.98, 7.77, 26.4], [3.67, 5.07, 49.04], [1.26, 3.71, 48.45], [1.26, 6.47, 46.13], [3.68, 5.1, 43.91], [1.26, 3.73, 42.96], [3.68, 5.09, 40.96], [1.26, 3.72, 40.01], [1.26, 6.47, 37.8], [3.68, 5.1, 35.59], [1.26, 3.73, 34.64], [3.68, 5.09, 32.63], [1.26, 3.72, 31.69], [1.18, 6.41, 29.45], [3.39, 5.02, 27.12], [0.98, 3.96, 25.9], [1.25, 0.94, 49.04], [3.68, 16.1, 48.45], [3.68, 2.33, 46.13], [1.26, 0.96, 43.91], [3.68, 16.13, 42.96], [1.26, 0.96, 40.96], [3.68, 16.12, 40.01], [3.68, 2.34, 37.8], [1.26, 0.96, 35.59], [3.68, 16.13, 34.64], [1.26, 0.96, 32.63], [3.68, 16.12, 31.69], [3.81, 2.38, 29.46], [1.57, 1.19, 27.14], [4.01, 16.32, 26.43]], "largest_force_eV_per_A": 0.072}, "notes_on_the_results": {"warnings": ["The slab of Ta₂O₅ carries a field. The values are less sure for that.", "The comparison with measurements had no search of the whole zone, and took every spin–orbit shift from r²SCAN, so it doesn't test how the edges of BaMg₂Bi₂ are found here."], "why_null": "Values of valence_offset_eV, conduction_offset_eV, interface_dipole_eV and alignment that aren't known to be sound are left out."}, "run_times": ["structure search with the learned potential PET-MAD and D3 (186 atoms): 439 s on 16 vCPUs (AMD EPYC).", "r²SCAN+rVV10 potentials and edges of a bulk crystal in our DFT code, 2 runs (5 to 14 atoms): 4 to 9 s each on 16 vCPUs (AMD EPYC, Intel Xeon).", "HSE06 band edges of a bulk crystal in our DFT code, 2 runs (5 to 14 atoms): 9 to 10 s each on 16 vCPUs (AMD EPYC).", "r²SCAN+rVV10 relaxation of a slab in our DFT code, 3 runs (60 to 186 atoms): 51 to 1,080 s each on 16 vCPUs (Intel Xeon).", "r²SCAN+rVV10 single point of a slab in our DFT code, 3 runs (60 to 186 atoms): 67 to 362 s each on 16 vCPUs (AMD EPYC, Intel Xeon).", "HSE06 band edges of Ta₂O₅, at listed points and over the zone, in our DFT code (14 atoms): 20 s on 16 vCPUs (AMD EPYC).", "HSE06 band edges of BaMg₂Bi₂, at listed points and over the zone, in our DFT code (5 atoms): 14 s on 16 vCPUs (Intel Xeon).", "HSE06 band edges of BaMg₂Bi₂ over the zone, without and with spin–orbit coupling, each started from r²SCAN, in our DFT code (5 atoms): 392 s on 16 vCPUs (Intel Xeon)."]}